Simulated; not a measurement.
{"property": "how strain changes a point defect's energies", "host": "polar orthorhombic HfO2", "formula": "HfO2", "defect": "Mg on a site of Hf", "symbol": "Mg_Hf", "method": "Plane-wave PAW DFT, in a supercell of 144 sites with one k-point away from Γ, Gaussian smearing of 0.01 eV and no symmetry, at 0 K and without vibrations, dispersion or spin–orbit coupling. Each charge starts from its own lowest site, structure and spin, which a search of many sites, rebonded shapes and random moves had found in r²SCAN and HSE06, without strain and with an older build. HSE06 relaxed the atoms to 0.005 eV/Å without strain, and to 0.01 at each strain of the series. DD-r²SCAN and r²SCAN each moved the atoms again, without strain. Each method has its own lattice and elastic constants, and its cutoff's middle is 510 eV in HSE06, 570 eV in DD-r²SCAN and 570 eV in r²SCAN. DD-r²SCAN is a dielectric-dependent global hybrid on r²SCAN, whose 21.2% of exact exchange is the inverse of r²SCAN's optical permittivity. Each relaxed cell was searched for lower electronic states. A strained one starts from the unstrained structure and magnetic order, so another form may come lower under strain. Dipoles come from the stress less the perfect supercell's, averaged over the defect's own symmetry. Charged formation energies have Kumagai and Oba's correction, with r²SCAN's static permittivity and its slope in the strain. Their dipoles take the band edge's own slope, in place of the program's estimated offset.", "known_error": "Against measurements, and as a share of their mean size, HSE06 missed the volumes of 12 dopants in Si, Ge, GaAs and diamond by 20% on average, the pressure shifts of 16 levels in Si, Ge, GaAs and InP by 19%, and the traceless dipoles of 6 defects in Si and diamond by 26%, with every clear sign right. Most of those levels' shifts are largely the band's own. No other host was checked, and so no oxide or nitride.", "definitions": "Strain and stress are positive in tension. The conventional cell's a lies along x and its b in the plane of x and y, and tensors are listed as xx, yy, zz, yz, xz and xy. The elastic dipole is minus the formation energy's slope in the strain, with the atoms' chemical potentials fixed. The relaxation volume is that energy's slope in the pressure, where 1 Å³ is 6.24 meV/GPa. It's the crystal's change of volume at a fixed number of sites. An atom's listed neighbours are only its nearest, and may leave out bonds that are over about a tenth longer. A charged defect's values depend on where its electrons go, and have the Fermi level tied to the valence band's top unless they name the conduction band. Where a strain splits either edge, dipoles and slopes take its mean, while the series takes the highest valence state and the lowest conduction one. Under biaxial strain the crystal is a film on the named plane with a free face, and under uniaxial stress a bar along the named direction with free sides, both by linear elasticity. The values hold only for the printed form and its copies under the host's symmetry. Any form on an unlike site or along an unlike bond wasn't strained, though it can lie close in energy and have slopes of the other sign.", "notes": ["By the search it can also take the charge 0 and +1, at which it wasn't strained."], "host_crystal": {"space_group": "Pca2_1", "a_b_c_Å": {"HSE06": [5.245, 5.034, 5.061], "DD-r²SCAN": [5.226, 5.017, 5.043], "r²SCAN": [5.246, 5.03, 5.059]}, "volume_per_atom_Å3": {"HSE06": 11.14, "DD-r²SCAN": 11.02, "r²SCAN": 11.12}, "bulk_modulus_GPa": {"HSE06": 222, "DD-r²SCAN": 235, "r²SCAN": 223}, "elastic_constants_in_HSE06_GPa": {"C11": 384, "C12": 146, "C13": 108, "C22": 425, "C23": 134, "C33": 416, "C44": 100, "C55": 93, "C66": 137}, "band_gap_eV": {"HSE06": 6.09, "DD-r²SCAN": 6.9, "r²SCAN": 4.94}, "gap_under_pressure_meV_per_GPa": {"HSE06": 8.8, "DD-r²SCAN": 11.3, "r²SCAN": 11.1}, "dipole_to_add_per_unit_charge_for_the_conduction_band_in_HSE06_eV": [-0.1, 2.9, 3.4, 0.0, 0.0, 0.0]}, "states": [{"charge": -2, "net_spin_μB": 0, "structure_in_HSE06": {"point_group_within_0.1_Å": "1", "in_words": "One Mg has 6 O at 2.05 to 2.32 Å, and lies on a site of Hf, which in the perfect crystal has 7 neighbours at a mean 2.15 Å.", "nearest_atoms_Å": ["Mg 0.00 0.00 0.00", "O 0.94 -1.61 -0.85", "O 1.46 1.06 1.13", "O -0.52 -0.93 1.82", "O -1.73 -0.95 -0.87", "O -1.21 1.47 1.18", "O -1.07 1.50 -1.41"]}, "Bader_charges_and_volumes_in_HSE06": "Mg +1.77 e and 4.9 Å³; the perfect host's Hf +2.78 e and 9.7 Å³; the perfect host's O -1.39 e and 11.9 Å³", "elastic_dipole_eV": {"HSE06": [-0.2, 5.8, 5.4, -0.8, -1.2, 0.8], "DD-r²SCAN": [-0.1, 5.9, 5.5, -0.8, -1.3, 0.8], "r²SCAN": [-0.2, 5.4, 5.4, -0.7, -1.2, 0.8]}, "relaxation_volume_Å3": {"HSE06": 2.5, "DD-r²SCAN": 2.5, "r²SCAN": 2.4}, "relaxation_volume_with_the_Fermi_level_at_the_conduction_band_Å3": {"HSE06": -0.3, "DD-r²SCAN": -1.1, "r²SCAN": -1.1}, "slopes_of_the_formation_energy": {"meV_per_%_of_biaxial_strain": {"(0 0 1)": {"HSE06": -24, "DD-r²SCAN": -25, "r²SCAN": -20}}, "meV_per_%_of_strain_under_uniaxial_stress": {"[1 0 0]": {"HSE06": 28, "DD-r²SCAN": 28, "r²SCAN": 28}}}}], "agreement_of_the_methods": "Each of the defect's volumes and slopes has 3 methods. Of the 4 that aren't close to zero, they agree on every sign, and their range is a median 12% of the largest size.", "series_in_HSE06": {"hydrostatic_pressure": {"volume_change_%": [-1.5, 0.0, 1.5], "pressure_GPa": [3.48, 0.0, -3.15], "band_gap_eV": [6.121, 6.085, 6.062], "charge_-2": {"change_in_formation_energy_meV": [53, 0, -53], "mean_distance_from_Mg_to_its_5_nearest_O_Å": [2.127, 2.137, 2.148]}}, "biaxial_strain_on_(0 0 1)": {"strain_%": [-2.0, -1.0, 0.0, 1.0, 2.0], "stress_GPa": [-10.51, -5.04, 0.0, 4.52, 8.34], "volume_change_per_unit_strain": 1.42, "band_gap_eV": [6.093, 6.098, 6.085, 6.081, 6.102], "rise_of_the_valence_top_beyond_its_mean_slope_meV": [17, -2, 0, -3, -18], "charge_-2": {"change_in_formation_energy_meV": [-30, 18, 0, -33, -69], "mean_distance_from_Mg_to_its_5_nearest_O_Å": [2.115, 2.125, 2.137, 2.149, 2.159]}}, "uniaxial_stress_along_[1 0 0]": {"strain_%": [-1.0, 0.0, 1.0], "stress_GPa": [-3.36, 0.0, 3.11], "volume_change_per_unit_strain": 0.54, "band_gap_eV": [6.071, 6.085, 6.102], "charge_-2": {"change_in_formation_energy_meV": [-32, 0, 24], "mean_distance_from_Mg_to_its_5_nearest_O_Å": [2.135, 2.137, 2.139]}}}, "run_times": ["HSE06 relaxation and search for lower states of the perfect supercell, in the DFT code (144 atoms): 43 s on one H200.", "HSE06 relaxation and search for lower states, in the DFT code (144 atoms): 51 s on one H100.", "HSE06 relaxations and searches for lower states under strain of the perfect supercell, in the DFT code, 3 runs (144 atoms): 71 to 142 s each on one H200.", "HSE06 relaxations and searches for lower states under strain, in the DFT code (144 atoms): 267 s on one H100.", "DD-r²SCAN relaxation and search for lower states of the perfect supercell, in the DFT code (144 atoms): 57 s on one H100.", "DD-r²SCAN relaxation and search for lower states, in the DFT code (144 atoms): 60 s on one H100.", "r²SCAN relaxation and search for lower states of the perfect supercell, in the DFT code (144 atoms): 171 s on 16 vCPUs (AMD EPYC).", "r²SCAN relaxation and search for lower states, in the DFT code (144 atoms): 188 s on 16 vCPUs (AMD EPYC)."]}